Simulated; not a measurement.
{"material": "C2/c SrGeO₃(11-1) on Pnma SrH₂(100)", "family": "junctions of semiconductors and insulators", "design": {"substrate": "SrH2", "film": "SrGeO3", "fit": 1}, "method": "One abrupt interface between two stoichiometric slabs in vacuum, at 0 K, with the film strained to the substrate. Indices are on the axes of each space group's standard setting. Each crystal was relaxed beforehand in r²SCAN+rVV10 in VASP. The learned potential PET-MAD ranked its faces and endings, and with D3 chose the arrangement, and but for magnetic metals and some other magnets set the film's thinning and inner displacements and each slab's far face, which DFT holds as they are. r²SCAN+rVV10 in our DFT code (PAW, 480 eV, dipole correction) relaxed up to 6 Å on each side of the interface, and the same atoms of each slab alone, for up to three pairs of endings. The values are those of the pair with the highest work of separation less the cost of its two cuts, which is the potential's less what the bare slabs gain in DFT. Band edges are those of the unstrained bulk crystals in HSE06, plus any spin–orbit shift from r²SCAN in VASP, lined up by the atoms' potentials in each slab's middle, and followed to the interface along any field there.", "check_against_measurements": {"summary": "The valence offsets were compared with published measurements on 103 pairs, whatever face was measured, and the conduction offsets on 40, many of them derived from measured gaps. They were 0.91 and 0.93 eV off (root mean square). Half of the valence offsets were within 0.38 eV, but 19 missed by over 1 eV, and the worst by 3.9 eV. Sorted afterwards, those with a face that is said to be made neutral by a partly filled plane, or with a warning of a field, did no better than predicting no change, and those with a gap of over 6 eV were about 1.2 eV off. The work and the dipole are unchecked. About a fifth of the library was added after this comparison: most of its magnets, ordered alloys and semimetals, every crystal of over 24 atoms, and those with Pr, Nd or a noble gas.", "properties": {"valence offset": {"bar": "missed, with a mean error in a change of 0.92 eV, against a bar of 0.35 and 1.76 for predicting no change", "least_change_taken_as_resolved": "0.95 eV"}, "conduction offset": {"bar": "missed, with a mean error in a change of 0.70 eV, against a bar of 0.35 and 1.42 for predicting no change", "least_change_taken_as_resolved": "0.95 eV"}}}, "warnings": ["Only those faces of SrGeO₃ that have small cells were tried, so it may have one of lower energy.", "Nothing tests how far the two crystals would react in time, or whether this interface could be grown. Other faces, endings or oxygen contents can give very different values."], "caution": "Some of these results are doubtful; see the notes after them.", "substrate": {"formula": "SrH2", "space_group": "Pnma", "lattice_lengths_A": [6.319, 3.831, 7.287], "face": "(100)", "cells_in_the_ending": 1, "outer_planes_before_relaxing": "H, H at 0.8 Å, Sr₂ at 1.4 Å, H at 2.1 Å", "on_the_relaxed_bare_face": "each element's outermost atom lies at a depth of 0.0 Å for H and 0.9 Å for Sr", "hse06_gap_eV": 4.21, "r2scan_rvv10_gap_without_spin_orbit_coupling_eV": 3.66, "spin_orbit_coupling_included": true, "bare_ionisation_energy_eV": 5.83, "bare_electron_affinity_eV": 1.62}, "film": {"formula": "SrGeO3", "space_group": "C2/c", "lattice_lengths_A": [12.496, 7.228, 11.258], "face": "(11-1)", "cells_in_the_ending": 1, "outer_planes_before_relaxing": "O, GeO₂ at 1.2 Å, Sr₂ at 1.7 Å, O₂ at 2.0 Å (the cut goes through a plane of Sr₂O₂, and leaves it partly filled, with O)", "on_the_relaxed_bare_face": "each element's outermost atom lies at a depth of 0.0 Å for O, 0.9 Å for Ge and 1.6 Å for Sr", "note": "The lattice lengths are the unstrained crystal's, and the bare levels the strained film's.", "hse06_gap_eV": 5.27, "r2scan_rvv10_gap_without_spin_orbit_coupling_eV": 4.02, "spin_orbit_coupling_included": true, "bare_ionisation_energy_eV": 8.0, "bare_electron_affinity_eV": 2.73}, "fit": "1 cell of SrGeO₃(11-1) on 3 of SrH₂(100), with [1-10] along [001], in 83.8 Å² and 228 atoms; the film is strained by +1.8% and +0.8% in the plane and −0.7% along its normal", "values": {"valence_offset_eV": -3.1, "conduction_offset_eV": -2.05, "work_of_separation_J_per_m2": 0.69, "shortest_distance_across_A": 2.41, "interface_dipole_eV": -0.94, "alignment": "staggered (type II), with the lower conduction edge in SrGeO₃ and the higher valence edge in SrH₂"}, "standard_errors": {}, "definitions": {"valence_offset_eV": "The film's valence edge less the substrate's.", "conduction_offset_eV": "The film's conduction edge less the substrate's.", "work_of_separation_J_per_m2": "The energy to part the interface into two relaxed slabs, with the film still strained.", "shortest_distance_across_A": "The shortest distance between an atom of the substrate and one of the film.", "interface_dipole_eV": "How far joining raises the film's levels against the substrate's, from where a common vacuum level puts them."}, "search": ["the learned potential PET-MAD, with D3's dispersion, relaxed 32 placings, and has a work of separation of 0.83 J/m² for this one", "SrH₂ ends, before relaxing and in one cell of its face, in H, H at 0.8 Å, Sr₂ at 1.4 Å, H at 2.1 Å", "SrGeO₃ ends, before relaxing and in one cell of its face, in O, GeO₂ at 1.2 Å, Sr₂ at 1.7 Å, O₂ at 2.0 Å (the cut goes through a plane of Sr₂O₂, and leaves it partly filled, with O)"], "other_endings": [], "bonding": "shortest distance across 2.41 Å (Sr–H, the film's atom first); contacts within 1.17 times their covalent radii and 0.7 Å of both atoms' shortest: Sr–H 3.6 per nm² at 2.41–2.53 Å, O–Sr 4.8 per nm² at 2.45–2.95 Å, Ge–Sr 1.2 per nm² at 3.07 Å", "structure": {"cell_A": [[0.0, 7.287, 0.0], [-11.494, 0.0, 0.0], [0.0, 0.0, 56.0]], "symbols": "H H Sr Sr H H H H Sr Sr H H H H Sr Sr H H H H Sr Sr H H H H Sr Sr H H H H Sr Sr H H H H Sr Sr H H H H Sr Sr H H H H Sr Sr H H H H Sr Sr H H H H Sr Sr H H H H Sr Sr H H H H Sr Sr H H H H Sr Sr H H H H Sr Sr H H H H Sr Sr H H H H Sr Sr H H H H Sr Sr H H O Ge O O Sr Sr O O O Ge Ge O O O Sr Sr O O O Ge Ge O O O Sr Sr O O O Ge Ge O O O Sr Sr O O O Ge Ge O O O Sr Sr O O O Ge Ge O O O Sr Sr O O O Ge Ge O O O Sr Sr O O O Ge Ge O O O Sr Sr O O O Ge Ge O O O Sr Sr O O O Ge Ge O O O Sr Sr O O O Ge Ge O O O Sr Sr O O O Ge Ge O O O Sr Sr O O Ge O", "substrate_atoms": 108, "positions_from_the_learned_potential_A": [[-4.79, 4.98, 6.69], [-4.78, 0.63, 6.96], [-6.7, 6.36, 7.56], [-4.79, 2.85, 7.91], [-6.7, 4.08, 8.5], [-6.7, 1.27, 9.14], [-4.79, 5.96, 9.53], [-4.79, 3.11, 10.31], [-6.7, 4.47, 10.88], [-4.79, 0.79, 10.98], [-6.7, 6.77, 11.62], [-6.7, 2.35, 12.35], [-4.79, 4.94, 12.69], [-4.79, 0.52, 13.44], [-6.7, 6.47, 14.03], [-4.79, 2.82, 14.16], [-6.7, 4.16, 14.76], [-6.7, 1.3, 15.51], [-4.79, 5.99, 15.84], [-4.79, 3.13, 16.6], [-6.7, 4.46, 17.19], [-4.79, 0.82, 17.32], [-6.7, 6.77, 17.91], [-6.7, 2.35, 18.67], [-4.79, 4.94, 19.0], [-4.76, 0.52, 19.73], [-6.7, 6.58, 20.51], [-4.78, 2.81, 20.48], [-6.69, 4.22, 20.91], [-6.78, 1.59, 21.59], [-4.51, 5.96, 22.15], [-4.69, 3.07, 22.87], [-6.71, 4.26, 23.29], [-4.84, 0.68, 23.98], [-6.68, 6.74, 23.07], [-6.72, 2.11, 24.5], [-0.95, 4.98, 6.69], [-0.95, 0.63, 6.96], [-2.87, 6.36, 7.56], [-0.95, 2.85, 7.91], [-2.87, 4.08, 8.5], [-2.87, 1.27, 9.14], [-0.95, 5.96, 9.53], [-0.96, 3.11, 10.31], [-2.87, 4.47, 10.88], [-0.96, 0.79, 10.98], [-2.87, 6.77, 11.62], [-2.87, 2.35, 12.35], [-0.96, 4.94, 12.69], [-0.96, 0.52, 13.44], [-2.87, 6.47, 14.03], [-0.96, 2.82, 14.16], [-2.87, 4.16, 14.76], [-2.87, 1.3, 15.51], [-0.96, 5.99, 15.84], [-0.96, 3.13, 16.6], [-2.87, 4.46, 17.19], [-0.96, 0.82, 17.32], [-2.87, 6.77, 17.91], [-2.87, 2.35, 18.67], [-0.96, 4.94, 19.0], [-0.96, 0.52, 19.71], [-2.86, 6.47, 20.36], [-0.93, 2.78, 20.56], [-2.82, 4.14, 21.04], [-2.77, 1.28, 21.88], [-1.04, 6.07, 22.23], [-0.93, 3.21, 23.05], [-2.88, 4.51, 23.42], [-0.98, 0.89, 23.73], [-2.76, 6.69, 24.65], [-3.08, 2.59, 25.0], [-8.62, 4.98, 6.69], [-8.61, 0.63, 6.96], [-10.53, 6.36, 7.56], [-8.62, 2.85, 7.91], [-10.54, 4.08, 8.5], [-10.53, 1.27, 9.14], [-8.62, 5.96, 9.53], [-8.62, 3.11, 10.31], [-10.53, 4.47, 10.88], [-8.62, 0.79, 10.98], [-10.53, 6.77, 11.62], [-10.54, 2.35, 12.35], [-8.62, 4.94, 12.69], [-8.62, 0.52, 13.44], [-10.54, 6.47, 14.03], [-8.62, 2.82, 14.16], [-10.54, 4.16, 14.76], [-10.54, 1.3, 15.51], [-8.62, 5.99, 15.84], [-8.62, 3.13, 16.6], [-10.54, 4.46, 17.19], [-8.62, 0.82, 17.32], [-10.54, 6.77, 17.91], [-10.54, 2.35, 18.67], [-8.62, 4.94, 19.0], [-8.67, 0.52, 19.75], [-10.58, 6.42, 20.39], [-8.64, 2.87, 20.43], [-10.58, 4.13, 21.13], [-10.65, 1.19, 21.84], [-8.86, 5.94, 22.09], [-8.69, 3.05, 22.76], [-10.36, 4.35, 23.8], [-8.56, 0.76, 23.48], [-10.79, 6.7, 24.74], [-10.36, 1.93, 24.62], [-5.59, 6.6, 49.31], [-4.26, 6.08, 48.41], [-2.56, 6.31, 48.34], [-4.25, 4.26, 48.18], [-1.74, 4.0, 47.69], [-7.03, 0.43, 47.72], [-0.62, 1.76, 47.51], [-6.31, 2.53, 47.12], [-4.72, 6.87, 46.78], [-4.81, 3.29, 46.81], [-10.72, 1.89, 46.54], [-9.07, 1.42, 46.71], [-10.57, 3.69, 46.3], [-3.32, 2.61, 46.24], [-2.27, 0.33, 46.11], [-7.98, 3.9, 45.82], [-1.26, 5.31, 45.58], [-5.33, 4.33, 45.44], [-7.1, 6.41, 45.47], [-5.39, 6.12, 45.32], [-11.28, 4.67, 44.96], [-11.17, 1.11, 44.97], [-9.86, 5.4, 44.33], [-4.22, 6.44, 44.13], [-8.83, 0.28, 44.02], [-3.09, 3.95, 43.92], [-7.82, 2.8, 43.74], [-0.32, 3.6, 43.62], [-2.04, 1.45, 43.46], [-0.36, 1.8, 43.45], [-6.53, 2.49, 42.64], [-4.85, 2.82, 42.62], [-6.57, 0.7, 42.47], [-10.62, 1.46, 42.3], [-3.84, 0.36, 42.12], [-9.6, 4.05, 42.04], [-2.79, 5.16, 41.83], [-8.55, 6.26, 41.69], [-7.13, 3.26, 41.11], [-7.09, 6.95, 41.1], [-1.55, 5.48, 40.69], [-11.38, 5.09, 40.67], [-1.62, 7.27, 40.53], [-5.64, 6.24, 40.5], [-4.65, 3.99, 40.14], [-10.39, 0.35, 40.14], [-3.65, 1.75, 39.79], [-7.68, 0.72, 39.76], [-9.41, 2.9, 39.61], [-7.74, 2.51, 39.59], [-2.2, 1.04, 39.19], [-2.17, 4.73, 39.17], [-0.74, 1.72, 38.6], [-6.5, 2.83, 38.46], [-11.19, 3.94, 38.24], [-5.45, 0.34, 38.17], [-10.17, 6.53, 37.98], [-2.72, 0.0, 37.82], [-4.44, 5.18, 37.66], [-2.75, 5.5, 37.65], [-8.91, 6.16, 36.87], [-7.22, 6.48, 36.86], [-8.94, 4.37, 36.7], [-1.49, 5.13, 36.54], [-6.21, 4.03, 36.35], [-0.47, 0.43, 36.27], [-5.16, 1.54, 36.06], [-10.92, 2.65, 35.92], [-9.5, 6.92, 35.34], [-9.46, 3.33, 35.33], [-3.92, 1.86, 34.93], [-2.25, 1.47, 34.91], [-3.99, 3.65, 34.76], [-8.01, 2.63, 34.73], [-7.02, 0.38, 34.37], [-1.27, 4.02, 34.37], [-6.03, 5.42, 34.02], [-10.05, 4.39, 33.99], [-0.29, 6.57, 33.84], [-10.11, 6.18, 33.82], [-4.57, 4.71, 33.42], [-4.54, 1.12, 33.4], [-3.11, 5.39, 32.84], [-8.87, 6.5, 32.69], [-2.06, 0.32, 32.48], [-7.82, 4.01, 32.4], [-1.04, 2.91, 32.21], [-5.09, 3.67, 32.05], [-6.81, 1.56, 31.89], [-5.13, 1.88, 31.88], [-11.28, 2.56, 31.1], [-9.59, 2.87, 31.06], [-11.36, 0.77, 30.86], [-3.87, 1.55, 30.74], [-8.57, 0.43, 30.62], [-2.86, 4.13, 30.54], [-7.54, 5.12, 30.24], [-1.83, 6.31, 29.97], [-0.38, 3.38, 29.62], [-0.36, 7.05, 29.46], [-6.35, 5.53, 29.08], [-4.65, 5.23, 28.98], [-6.48, 0.03, 28.98], [-10.37, 6.42, 28.84], [-9.4, 4.08, 28.71], [-3.66, 0.44, 28.65], [-8.34, 1.89, 28.18], [-0.93, 0.86, 28.13], [-2.66, 2.99, 28.15], [-0.97, 2.69, 28.06], [-6.93, 1.09, 27.59], [-7.08, 4.83, 27.58], [-5.37, 1.63, 27.15], [-11.19, 3.08, 26.99], [-4.49, 3.79, 26.83], [-10.16, 0.78, 26.77], [-7.69, 0.05, 26.31], [-8.37, 4.98, 25.02], [-7.14, 5.66, 25.98], [-5.52, 5.53, 25.33]], "relaxed_positions_A": [[-4.79, 4.98, 6.69], [-4.78, 0.63, 6.96], [-6.7, 6.36, 7.56], [-4.79, 2.85, 7.91], [-6.7, 4.08, 8.5], [-6.7, 1.27, 9.14], [-4.79, 5.96, 9.53], [-4.79, 3.11, 10.31], [-6.7, 4.47, 10.88], [-4.79, 0.79, 10.98], [-6.7, 6.77, 11.62], [-6.7, 2.35, 12.35], [-4.79, 4.94, 12.69], [-4.79, 0.52, 13.44], [-6.7, 6.47, 14.03], [-4.79, 2.82, 14.16], [-6.7, 4.16, 14.76], [-6.7, 1.3, 15.51], [-4.79, 5.99, 15.84], [-4.79, 3.13, 16.6], [-6.7, 4.46, 17.19], [-4.79, 0.82, 17.32], [-6.7, 6.77, 17.91], [-6.7, 2.35, 18.67], [-4.79, 4.94, 19.0], [-4.76, 0.53, 19.76], [-6.69, 6.55, 20.44], [-4.77, 2.83, 20.45], [-6.68, 4.22, 20.92], [-6.72, 1.57, 21.69], [-4.48, 5.99, 22.18], [-4.67, 3.07, 22.9], [-6.71, 4.25, 23.29], [-4.82, 0.67, 23.84], [-6.7, 6.7, 23.14], [-6.67, 2.12, 24.63], [-0.95, 4.98, 6.69], [-0.95, 0.63, 6.96], [-2.87, 6.36, 7.56], [-0.95, 2.85, 7.91], [-2.87, 4.08, 8.5], [-2.87, 1.27, 9.14], [-0.95, 5.96, 9.53], [-0.96, 3.11, 10.31], [-2.87, 4.47, 10.88], [-0.96, 0.79, 10.98], [-2.87, 6.77, 11.62], [-2.87, 2.35, 12.35], [-0.96, 4.94, 12.69], [-0.96, 0.52, 13.44], [-2.87, 6.47, 14.03], [-0.96, 2.82, 14.16], [-2.87, 4.16, 14.76], [-2.87, 1.3, 15.51], [-0.96, 5.99, 15.84], [-0.96, 3.13, 16.6], [-2.87, 4.46, 17.19], [-0.96, 0.82, 17.32], [-2.87, 6.77, 17.91], [-2.87, 2.35, 18.67], [-0.96, 4.94, 19.0], [-0.96, 0.52, 19.74], [-2.86, 6.47, 20.32], [-0.93, 2.8, 20.51], [-2.82, 4.15, 21.04], [-2.81, 1.27, 21.93], [-1.02, 6.04, 22.27], [-0.91, 3.19, 23.04], [-2.84, 4.52, 23.39], [-0.97, 0.87, 23.68], [-2.74, 6.67, 24.76], [-3.01, 2.61, 25.05], [-8.62, 4.98, 6.69], [-8.61, 0.63, 6.96], [-10.53, 6.36, 7.56], [-8.62, 2.85, 7.91], [-10.54, 4.08, 8.5], [-10.53, 1.27, 9.14], [-8.62, 5.96, 9.53], [-8.62, 3.11, 10.31], [-10.53, 4.47, 10.88], [-8.62, 0.79, 10.98], [-10.53, 6.77, 11.62], [-10.54, 2.35, 12.35], [-8.62, 4.94, 12.69], [-8.62, 0.52, 13.44], [-10.54, 6.47, 14.03], [-8.62, 2.82, 14.16], [-10.54, 4.16, 14.76], [-10.54, 1.3, 15.51], [-8.62, 5.99, 15.84], [-8.62, 3.13, 16.6], [-10.54, 4.46, 17.19], [-8.62, 0.82, 17.32], [-10.54, 6.77, 17.91], [-10.54, 2.35, 18.67], [-8.62, 4.94, 19.0], [-8.66, 0.52, 19.81], [-10.58, 6.42, 20.35], [-8.63, 2.88, 20.39], [-10.57, 4.13, 21.14], [-10.65, 1.2, 21.85], [-8.89, 5.94, 22.12], [-8.67, 3.05, 22.74], [-10.36, 4.37, 23.72], [-8.57, 0.77, 23.41], [-10.83, 6.67, 24.78], [-10.35, 1.93, 24.62], [-5.62, 6.59, 49.29], [-4.29, 6.07, 48.38], [-2.59, 6.3, 48.31], [-4.28, 4.25, 48.15], [-1.77, 3.99, 47.66], [-7.06, 0.42, 47.7], [-0.65, 1.75, 47.48], [-6.34, 2.52, 47.1], [-4.75, 6.86, 46.76], [-4.84, 3.28, 46.79], [-10.75, 1.88, 46.51], [-9.1, 1.41, 46.69], [-10.6, 3.68, 46.27], [-3.35, 2.6, 46.22], [-2.3, 0.32, 46.08], [-8.01, 3.89, 45.79], [-1.29, 5.3, 45.55], [-5.36, 4.32, 45.41], [-7.13, 6.4, 45.44], [-5.42, 6.11, 45.29], [-11.31, 4.66, 44.93], [-11.21, 1.09, 44.94], [-9.89, 5.39, 44.31], [-4.25, 6.43, 44.1], [-8.86, 0.26, 43.99], [-3.12, 3.94, 43.89], [-7.86, 2.79, 43.71], [-0.35, 3.59, 43.59], [-2.07, 1.44, 43.44], [-0.39, 1.79, 43.43], [-6.57, 2.48, 42.61], [-4.88, 2.8, 42.6], [-6.6, 0.69, 42.44], [-10.65, 1.45, 42.28], [-3.87, 0.35, 42.09], [-9.63, 4.04, 42.01], [-2.83, 5.15, 41.8], [-8.58, 6.25, 41.66], [-7.16, 3.24, 41.09], [-7.12, 6.94, 41.07], [-1.58, 5.46, 40.67], [-11.41, 5.08, 40.65], [-1.65, 7.26, 40.5], [-5.67, 6.23, 40.47], [-4.68, 3.98, 40.12], [-10.42, 0.34, 40.11], [-3.69, 1.74, 39.76], [-7.71, 0.71, 39.73], [-9.44, 2.89, 39.58], [-7.77, 2.5, 39.56], [-2.23, 1.03, 39.16], [-2.2, 4.72, 39.14], [-0.77, 1.71, 38.58], [-6.53, 2.82, 38.43], [-11.22, 3.93, 38.22], [-5.49, 0.33, 38.14], [-10.2, 6.52, 37.95], [-2.75, -0.01, 37.79], [-4.47, 5.17, 37.63], [-2.79, 5.49, 37.62], [-8.94, 6.15, 36.84], [-7.25, 6.47, 36.83], [-8.97, 4.36, 36.67], [-1.52, 5.12, 36.51], [-6.24, 4.02, 36.32], [-0.5, 0.42, 36.24], [-5.2, 1.53, 36.04], [-10.95, 2.63, 35.89], [-9.53, 6.91, 35.32], [-9.49, 3.32, 35.3], [-3.95, 1.85, 34.9], [-2.28, 1.46, 34.88], [-4.02, 3.64, 34.74], [-8.04, 2.62, 34.7], [-7.05, 0.37, 34.35], [-1.3, 4.01, 34.35], [-6.06, 5.4, 33.99], [-10.08, 4.37, 33.96], [-0.32, 6.56, 33.82], [-10.14, 6.17, 33.8], [-4.6, 4.7, 33.4], [-4.57, 1.1, 33.38], [-3.14, 5.38, 32.81], [-8.9, 6.49, 32.66], [-2.1, 0.31, 32.45], [-7.86, 4.0, 32.37], [-1.07, 2.9, 32.19], [-5.12, 3.66, 32.02], [-6.84, 1.55, 31.86], [-5.16, 1.87, 31.85], [-11.3, 2.55, 31.08], [-9.61, 2.87, 31.08], [-11.38, 0.76, 30.88], [-3.89, 1.52, 30.74], [-8.6, 0.42, 30.55], [-2.89, 4.12, 30.47], [-7.54, 5.1, 30.25], [-1.84, 6.31, 30.02], [-0.4, 3.37, 29.61], [-0.38, 7.03, 29.47], [-6.36, 5.51, 29.08], [-4.66, 5.22, 29.0], [-6.51, 0.01, 29.01], [-10.38, 6.4, 28.88], [-9.4, 4.07, 28.65], [-3.68, 0.43, 28.6], [-8.38, 1.86, 28.23], [-0.94, 0.85, 28.15], [-2.67, 2.98, 28.16], [-0.99, 2.67, 28.05], [-6.96, 1.09, 27.62], [-7.1, 4.82, 27.59], [-5.39, 1.69, 27.28], [-11.19, 3.06, 27.01], [-4.48, 3.78, 26.75], [-10.17, 0.76, 26.73], [-7.71, 0.04, 26.37], [-8.4, 4.95, 25.06], [-7.16, 5.66, 25.98], [-5.53, 5.55, 25.38]], "largest_force_eV_per_A": 0.02}, "notes_on_the_results": {"warnings": ["SrGeO₃'s bare levels, and so the dipole, are those of its partly filled plane, and may be far from a real surface's. So may the line-up, where the crystals hardly bond.", "The joined cell has rearranged, moving an atom of O in SrGeO₃ by 1.3 Å, and another search could end elsewhere."]}, "run_times": ["structure search with the learned potential PET-MAD and D3 (228 atoms): 774 s on 16 vCPUs (AMD EPYC).", "r²SCAN+rVV10 potentials and edges of a bulk crystal in our DFT code, 2 runs (12 to 30 atoms): 6 to 19 s each on 16 vCPUs (AMD EPYC, Intel Xeon).", "HSE06 band edges of a bulk crystal in our DFT code (12 atoms): 5 s on 16 vCPUs (AMD EPYC).", "HSE06 band edges of a bulk crystal in our DFT code (30 atoms): 25 s on 60 vCPUs (Intel Xeon).", "r²SCAN+rVV10 relaxation of a slab in our DFT code, 3 runs (108 to 228 atoms): 93 to 1,316 s each on 16 vCPUs (Intel Xeon).", "r²SCAN+rVV10 single point of a slab in our DFT code, 3 runs (108 to 228 atoms): 70 to 420 s each on 16 vCPUs (Intel Xeon)."]}